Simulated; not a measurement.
{"material": "SrAu5", "structure_type": "space group P6/mmm", "space_group": "P6/mmm (191)", "method": "Plane-wave PAW DFT, on a perfect, fully ordered crystal. r²SCAN, PBEsol and RPBE each relaxed it at 0 K within its space group, and searched its primitive cell for a lower electronic or magnetic state. Each keeps its own lattice. The main method is r²SCAN, whose lattice and moments any further method takes, with no such search. Spin–orbit coupling is left out unless it's named. The values are thermal means at 295 K over the interpolated bands' Fermi surface, of both spins. ρλ is the resistivity times the mean free path if every state has the same path, and at equal specularity and reflection a lower one usually means that walls and grain boundaries cost less. Its mean is that of the mean conductivity. The ballistic conductance is per area of the named plane. Sheets are counted in the double-zone scheme where the space group sticks bands together. These values have no lab check of their own.", "conventional_cell_by_method": {"r²SCAN": {"a_A": 5.6658, "c_A": 4.6032}, "PBEsol": {"a_A": 5.6053, "c_A": 4.5656}, "RPBE": {"a_A": 5.7864, "c_A": 4.691}}, "primitive_cell_in_r²SCAN": {"vectors_A": [[5.6658, 0.0, 0.0], [-2.8329, 4.9067, 0.0], [0.0, 0.0, 4.6032]], "fractional_sites": [["Sr", 0.0, 0.0, 0.0], ["Au", 0.3333, 0.6667, 0.0], ["Au", 0.6667, 0.3333, 0.0], ["Au", 0.5, 0.0, 0.5], ["Au", 0.0, 0.5, 0.5], ["Au", 0.5, 0.5, 0.5]]}, "by_method": {"r²SCAN": {"rho_lambda_1e-16_ohm_m2": {"along a": 17.2, "along c": 8.64, "mean": 12.9}, "ballistic_conductance_1e15_S_m2": {"(0001)": 0.713, "(10-10)": 0.47, "(11-20)": 0.488, "(10-11)": 0.654, "mean over all planes": 0.58}, "area_of_both_spins_per_A2": 23.7, "mean_speed_1e5_m_s": 10.3, "states_per_eV_and_atom": 0.33}, "PBEsol": {"rho_lambda_1e-16_ohm_m2": {"along a": 19.8, "along c": 8.81, "mean": 14.0}, "ballistic_conductance_1e15_S_m2": {"(0001)": 0.691, "(10-10)": 0.421, "(11-20)": 0.435, "(10-11)": 0.614, "mean over all planes": 0.537}, "area_of_both_spins_per_A2": 21.9, "mean_speed_1e5_m_s": 9.63, "states_per_eV_and_atom": 0.321}, "RPBE": {"rho_lambda_1e-16_ohm_m2": {"along a": 16.4, "along c": 8.99, "mean": 12.9}, "ballistic_conductance_1e15_S_m2": {"(0001)": 0.693, "(10-10)": 0.485, "(11-20)": 0.503, "(10-11)": 0.649, "mean over all planes": 0.583}, "area_of_both_spins_per_A2": 23.8, "mean_speed_1e5_m_s": 9.83, "states_per_eV_and_atom": 0.359}, "r²SCAN with spin–orbit coupling": {"rho_lambda_1e-16_ohm_m2": {"along a": 19.9, "along c": 9.5, "mean": 14.6}, "ballistic_conductance_1e15_S_m2": {"(0001)": 0.643, "(10-10)": 0.408, "(11-20)": 0.423, "(10-11)": 0.585, "mean over all planes": 0.515}, "area_of_both_spins_per_A2": 21.0, "mean_speed_1e5_m_s": 9.05, "states_per_eV_and_atom": 0.344}, "LAK": {"rho_lambda_1e-16_ohm_m2": {"along a": 16.4, "along c": 8.38, "mean": 12.4}, "ballistic_conductance_1e15_S_m2": {"(0001)": 0.736, "(10-10)": 0.49, "(11-20)": 0.509, "(10-11)": 0.678, "mean over all planes": 0.603}, "area_of_both_spins_per_A2": 24.6, "mean_speed_1e5_m_s": 10.5, "states_per_eV_and_atom": 0.332}, "TASK": {"rho_lambda_1e-16_ohm_m2": {"along a": 15.8, "along c": 8.37, "mean": 12.2}, "ballistic_conductance_1e15_S_m2": {"(0001)": 0.742, "(10-10)": 0.506, "(11-20)": 0.526, "(10-11)": 0.688, "mean over all planes": 0.616}, "area_of_both_spins_per_A2": 25.1, "mean_speed_1e5_m_s": 11.4, "states_per_eV_and_atom": 0.307}, "HSE06": {"rho_lambda_1e-16_ohm_m2": {"along a": 17.2, "along c": 8.87, "mean": 13.1}, "ballistic_conductance_1e15_S_m2": {"(0001)": 0.698, "(10-10)": 0.471, "(11-20)": 0.486, "(10-11)": 0.642, "mean over all planes": 0.573}, "area_of_both_spins_per_A2": 23.4, "mean_speed_1e5_m_s": 11.5, "states_per_eV_and_atom": 0.289}}, "mean_rho_lambda": {"range_across_methods_as_percent_of_their_mean": 18.0, "over_copper's_in_the_same_functional": {"r²SCAN": 1.97, "PBEsol": 2.14, "RPBE": 1.86, "r²SCAN with spin–orbit coupling": 2.21, "LAK": 1.89, "TASK": 1.85, "HSE06": 1.99}}, "sheets_in_r²SCAN_at_0_K_with_at_least_1_percent_of_the_area": [{"copies": 1, "form": "open", "percent_of_the_area": 61.0, "mean_speed_1e5_m_s": 10.6}, {"copies": 1, "form": "closed, around holes", "percent_of_the_area": 8.8, "mean_speed_1e5_m_s": 10.7}, {"copies": 4, "form": "closed, around electrons", "percent_of_the_area": 22.0, "mean_speed_1e5_m_s": 10.3}, {"copies": 3, "form": "closed, around electrons", "percent_of_the_area": 7.6, "mean_speed_1e5_m_s": 5.46}], "percent_of_the_projected_states_within_0.1_eV_of_the_Fermi_level_in_r²SCAN": {"Sr s": 8, "Sr p": 2, "Sr d": 6, "Au s": 38, "Au p": 22, "Au d": 25}, "run_times": ["r²SCAN relaxation of the crystal, with a search for lower electronic states, in the DFT code (6 atoms): 44 s on 32 vCPUs (Intel Xeon).", "PBEsol relaxation of the crystal, with a search for lower electronic states, in the DFT code (6 atoms): 61 s on 32 vCPUs (Intel Xeon).", "RPBE relaxation of the crystal, with a search for lower electronic states, in the DFT code (6 atoms): 57 s on 32 vCPUs (Intel Xeon).", "r²SCAN Fermi surface, in the DFT code (6 atoms): 89 s on 16 vCPUs (Intel Xeon).", "PBEsol Fermi surface, in the DFT code (6 atoms): 20 s on 16 vCPUs (Intel Xeon).", "RPBE Fermi surface, in the DFT code (6 atoms): 8 s on 16 vCPUs (AMD EPYC).", "r²SCAN with spin–orbit coupling Fermi surface, in the DFT code (6 atoms): 53 s on 16 vCPUs (AMD EPYC 9755).", "LAK Fermi surface, in the DFT code (6 atoms): 31 s on 16 vCPUs (Intel Xeon).", "TASK Fermi surface, in the DFT code (6 atoms): 16 s on 16 vCPUs (Intel Xeon 6975P-C).", "HSE06 Fermi surface, in the DFT code (6 atoms): 33 s on 16 vCPUs (Intel Xeon 6975P-C)."]}